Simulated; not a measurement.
{"formula": "ScCm2NbO7", "space_group": "Imma", "property": "orbital make-up of the electronic states", "method": {"name": "r²SCAN, with Löwdin's projections of the states", "program": "our DFT code", "known_error": "In our tests on 61 crystals, our DFT code and VASP agreed within 0.05 eV on a centre and 1 point on a share nine times in ten, but another choice of orbitals often changes a share by 10 to 60% of itself, and typically moves a centre by 0.1 eV, or by 0.3 for an early metal's d and 0.7 for a metal's p."}, "notes": ["Our DFT code projects the states on free atoms' orbitals, made orthogonal by Löwdin's method, and our own script averages over energy, so counts and shares are approximate.", "A shell's centre is the mean energy of the middle 80% of its filled states, over all its element's atoms, and its marks are the means around their 10% and 90% points. Its count includes its share of the bonds, so a formally empty shell has one too.", "What a shell has below the lowest energy that is counted, as in the 2s bands of N, O and F, is left out, so its count can be short.", "Energies are from the valence-band top, and states are counted down to −12 eV. A shell may have gaps between its marks, so its centre is a mean and needn't be a level. Weight in a distant band can pull a mark far out, and the centre too.", "In reality the 5f states of Cm are much changed by spin–orbit coupling and by correlation, which are left out, so their figures are only a rough guide.", "The shares of the highest filled and the lowest empty state are means over any states that are degenerate with them. Those within 0.3 eV can differ, since a flatter band nearby can outweigh that state.", "The rest of the states lies in shells that aren't named, such as most elements' outer s, or in no orbital, as between the atoms. Most metals' empty p shells aren't projected on, so their neighbours' counts and shares take in part of that weight.", "The d shells of Sc and Cm are wide enough to take in part of the neighbours' states, so their weight in the filled states can be too high.", "The remaining notes are on the crystal's structure and ground state.", "Nearly all the compounds of Cm from which the hull is built are copies of like elements' compounds, so a missing competing phase is likelier than usual.", "The gap in r²SCAN is typically 20 to 30% too narrow, by our tests.", "With spin–orbit coupling a gap in r²SCAN is usually too narrow, so it needn't be nearer the real one than the gap without.", "r²SCAN can choose the wrong magnetic order, or give one to a crystal that really has none."], "values": {"filled_shells": {"Sc 3d": {"electrons_per_atom": 1.1, "centre_eV": -3.13, "lower_mark_eV": -4.8, "upper_mark_eV": -1.6}, "Cm 6d": {"electrons_per_atom": 1.1, "centre_eV": -3.65, "lower_mark_eV": -5.0, "upper_mark_eV": -1.8}, "Cm 5f": {"electrons_per_atom": 7.1, "centre_eV": -1.3, "lower_mark_eV": -2.7, "upper_mark_eV": -0.5}, "Nb 4d": {"electrons_per_atom": 2.5, "centre_eV": -4.79, "lower_mark_eV": -5.8, "upper_mark_eV": -3.0}, "O 2p": {"electrons_per_atom": 4.9, "centre_eV": -3.05, "lower_mark_eV": -5.0, "upper_mark_eV": -1.2}}, "shares_within_0.3_eV_of_the_valence_band_top_percent": {"Cm 5f": 54, "O 2p": 42, "Sc 3d": 1, "Cm 6d": 1, "the rest": 2}, "shares_within_0.3_eV_of_the_conduction_band_bottom_percent": {"Nb 4d": 72, "O 2p": 14, "Sc 3d": 3, "Cm 6d": 3, "Cm 5f": 3, "the rest": 5}, "shares_of_the_highest_filled_state_percent": {"Cm 5f": 51, "O 2p": 45, "Sc 3d": 1, "Cm 6d": 1, "the rest": 2}, "shares_of_the_lowest_empty_state_percent": {"Nb 4d": 79, "O 2p": 9, "Sc 3d": 5, "Cm 6d": 4, "Cm 5f": 2, "the rest": 1}}, "structure": {"cell": {"a": 7.392, "b": 7.51, "c": 10.52}, "sites": [["Sc", "4c", 0.25, 0.25, 0.25], ["Cm", "4a", 0, 0, 0], ["Cm", "4d", 0.25, 0.25, 0.75], ["Nb", "4b", 0, 0, 0.5], ["O", "4e", 0, 0.25, 0.1556], ["O", "4e", 0, 0.25, 0.5667], ["O", "4e", 0, 0.25, 0.8721], ["O", "16j", 0.1971, 0.0342, 0.3753]], "relaxed_in": "r²SCAN", "starting_structure": "a guess, made by putting other elements into another crystal's structure, with its cell estimated from like compounds, by learned potentials and a fit to DFT's volumes"}, "ground_state": {"method": "r²SCAN", "program": "our DFT code", "energy_above_hull_meV_per_atom": 32, "magnetic_order": "antiferromagnetic"}, "run_times": {"this_property": ["Our DFT code, r²SCAN single point with density of states (22 atoms, 5×5×5 k-mesh, 11×11×11 k-mesh for the density of states, spin-polarised): 4.9 min on 16 vCPUs (Intel Xeon)."]}}